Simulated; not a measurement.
{"subject": "a clean grain boundary", "material": "Ge (diamond)", "boundary": "Σ21 (111) twist boundary", "method": "Plane-wave PAW DFT in our DFT code, at 0 K, without vibrations or spin–orbit coupling. The cell is a periodic bicrystal of 140 atoms, with two equivalent boundaries about 17 Å apart. r²SCAN relaxed its atoms (to 0.01 eV/Å, from a shaken start in place of the program's test for saddles) and its third vector, with the other two held at r²SCAN's bulk lattice. The boundary's energy is the bicrystal's excess over the perfect crystal, on the same k-points in the plane. The work of separation is the energy to part one boundary into two faces in the same repeat, so it has no plastic work and no larger reconstruction. The faces are as the cut leaves them, and may keep part of the boundary. r²SCAN relaxed the faces on a coarser mesh, and their energy is on the bicrystal's. The values in HSE06 and PBEsol are single points on r²SCAN's structures, scaled evenly to each method's own bulk volume. The bicrystal's mesh has 4 k-points (3 in HSE06), a Gaussian smearing of 0.01 eV is extrapolated to none, and the smooth cutoff's middle is 450 eV in r²SCAN, 300 eV in HSE06 and 450 eV in PBEsol. The search for lower electronic states was on for these energies.", "search": "Potentials only proposed the structures. 6,351 trials, many with annealing, varied the grains' slide and the boundary's number of atoms, in one coincidence cell alone. Most ran on Tersoff's and Kumagai's potentials for silicon, scaled to this lattice, and the learned potential PET-MAD ranked the best. The first two searches, which were independent, did not end on the same energy. r²SCAN relaxed 3 candidates, and this is the lowest that ended soundly, or the simplest within 0.003 J/m² plus 0.7% of it. The cut is the weakest that the potential found among 95 flat and wavy ones, with the two weakest compared in r²SCAN.", "lab_check": "Our energies of semiconductors' boundaries have no lab check, as we found no usable measurement in Si or Ge.", "our_tests": "These are of samples from all our crystals. Of 62 boundaries searched again, about three times as long and from other seeds, 4 fell by 3 to 5% in energy and no other by over 1%. In 30, grains 1.7 times as thick changed the energy by 1.3% on average (at most 6.5%), and the excess volume by 0.03 Å (10% of its mean). Relaxing 13 again, with no symmetry and the program's own tolerances and test for saddles, left 12 within 0.5%, while one grain of the other transformed. On six, VASP's r²SCAN was within 3% of our DFT code's in the work of separation, and in the energy within 4%, or 0.003 J/m² for a twin of 0.02.", "doubts": ["Its work of separation is an upper bound, as a larger repeat or a further search may find a weaker cut."], "geometry": {"disorientation_deg": 21.8, "lower_grain's_directions": {"x": "[5-4-1]", "y": "[12-3]"}, "r²SCAN_lattice_constants_A": [5.677, 5.677, 5.677], "in_series": ["twist on (111), at 21.8° (the twist angle)"]}, "boundary_energy_J_m2": {"r²SCAN": 0.528, "HSE06": 0.517, "PBEsol": 0.458}, "work_of_separation_J_m2": {"r²SCAN": 1.97, "HSE06": 1.98, "PBEsol": 1.76}, "agreement": "The methods agree on the sign of the boundary's energy, and span 13% of r²SCAN's value. The methods agree on the sign of the work of separation, and span 11% of r²SCAN's value.", "r²SCAN_plain_faces": {"about": "r²SCAN relaxed the perfect crystal's slab, 14 Å thick or more and in its smallest repeat, at the flat cut on this plane that the potential found weakest. Where the grains' planes differ, it's the mean of their two slabs. The work to those faces is the work of that cleaving less the boundary's energy.", "work_of_cleaving_the_perfect_crystal_J_m2": 2.6, "work_of_separation_to_those_faces_J_m2": 2.07}, "r²SCAN_form": {"about": "A bond joins atoms within 3.07 Å. An atom is disturbed if its nearest shells, of twelve or more atoms, lie, as a root mean square, over a tenth of the shortest bond from their places in either grain. A hole's radius is the distance from its middle to the nearest nucleus. Counts are for one boundary.", "excess_volume_A3_per_A2": 0.17, "repeat_in_coincidence_cells": 1, "repeat's_area_A2": 97.7, "the_boundary's_plane_is": "no mirror or glide plane", "disturbed_atoms_per_nm2": 42.0, "net_bonds_missing_per_nm2": 0.0, "bonds_cut_in_separation_per_nm2": 9.2, "shortest_distances_A": {"bicrystal": {"Ge–Ge": 2.38}, "bulk": {"Ge–Ge": 2.46}}, "roomiest_hole's_radius_A": {"bicrystal": 2.79, "bulk": 2.46}}, "r²SCAN_sites": {"about": "The 12 most disturbed of the boundary's unlike sites, and then the bulk's.", "columns": ["element", "height_over_the_boundary_A", "in_each_repeat", "bonds", "shortest_bond_A", "mean_bond_A", "voronoi_volume_A3", "bader_charge_e"], "rows": [["Ge", 0.9, 1, 4, 2.41, 2.46, 23.9, -0.02], ["Ge", -0.71, 1, 4, 2.41, 2.46, 24.0, -0.03], ["Ge", 0.74, 1, 4, 2.38, 2.45, 23.0, -0.01], ["Ge", -0.6, 1, 4, 2.38, 2.45, 23.3, -0.01], ["Ge", -0.55, 1, 4, 2.44, 2.46, 23.5, 0.01], ["Ge", 0.56, 1, 4, 2.39, 2.44, 23.1, 0.02], ["Ge", -0.34, 1, 4, 2.44, 2.46, 24.3, -0.01], ["Ge", 0.69, 1, 4, 2.43, 2.46, 23.6, 0.0], ["Ge", -0.37, 1, 4, 2.39, 2.46, 23.6, 0.0], ["Ge", 0.49, 1, 4, 2.38, 2.45, 23.6, -0.04], ["Ge", -0.29, 1, 4, 2.38, 2.45, 23.5, -0.03], ["Ge", 0.45, 1, 4, 2.44, 2.46, 24.2, 0.0], ["Ge", "bulk", null, 4, 2.46, 2.46, 22.9, 0.0]]}, "band_edges_eV": {"about": "The bicrystal's levels are of its sampled k-points alone, which can miss their extremes by tenths of an eV, and a level within about 0.05 eV of an edge can't be told from it. The grains' edges are the perfect crystal's, aligned by the potentials at the atoms in their middles, and where the grains differ, the edge nearer to midgap is taken, and their offset alone narrows the cell's gap. A level beyond its edge, or a gap wider than the crystal's, comes from that sampling or the thin grains, and means only that no level was found in the gap there.", "r²SCAN": {"gap": 0.32, "the_perfect_crystal's_gap": 0.35, "highest_filled_level_over_the_valence_edge": -0.03, "lowest_empty_level_over_the_conduction_edge": -0.06}, "HSE06": {"gap": 0.67, "the_perfect_crystal's_gap": 0.72, "highest_filled_level_over_the_valence_edge": -0.04, "lowest_empty_level_over_the_conduction_edge": -0.09}}, "r²SCAN_other_forms": [{"repeat_in_coincidence_cells": 1, "boundary_energy_J_m2": 0.645, "excess_volume_A3_per_A2": 0.1}, {"repeat_in_coincidence_cells": 1, "boundary_energy_J_m2": 0.673, "excess_volume_A3_per_A2": 0.16}], "r²SCAN_structure": {"about": "The relaxed bicrystal, in Cartesian Å. One boundary lies at z = 16.56, and the other at about 0.", "cell": [[9.197, 5.31, 0.0], [-9.197, 5.31, 0.0], [-0.902, 0.788, 33.123]], "atoms": ["Ge -8.36 5.30 0.45", "Ge 3.82 3.03 0.50", "Ge -1.50 8.31 0.53", "Ge 2.75 7.19 0.55", "Ge -3.43 5.03 0.71", "Ge -2.58 1.84 0.76", "Ge -1.20 3.91 0.88", "Ge -8.15 5.60 2.92", "Ge 3.73 3.33 2.97", "Ge 2.47 7.17 3.00", "Ge -1.54 8.05 3.00", "Ge -4.08 4.96 3.10", "Ge -0.31 4.15 3.12", "Ge 6.34 6.54 3.12", "Ge 1.50 2.60 3.74", "Ge 0.21 6.47 3.76", "Ge -6.33 4.17 3.78", "Ge 4.18 5.63 3.83", "Ge 8.09 4.97 3.89", "Ge -3.69 7.23 3.90", "Ge -2.43 3.44 4.10", "Ge 1.52 2.62 6.22", "Ge 0.22 6.46 6.25", "Ge -6.34 4.17 6.26", "Ge 4.16 5.66 6.30", "Ge 8.09 4.95 6.33", "Ge -3.70 7.23 6.35", "Ge -2.41 3.44 6.48", "Ge 1.95 4.90 7.06", "Ge -5.91 6.44 7.09", "Ge 0.65 8.73 7.09", "Ge 4.59 7.96 7.14", "Ge -0.64 1.90 7.18", "Ge 5.92 4.18 7.18", "Ge -1.94 5.73 7.20", "Ge 1.94 4.89 9.52", "Ge -5.92 6.44 9.54", "Ge 0.64 8.72 9.54", "Ge 4.61 7.97 9.58", "Ge 5.91 4.18 9.64", "Ge -0.65 1.89 9.64", "Ge -1.95 5.72 9.67", "Ge 2.41 7.18 10.24", "Ge 3.70 3.39 10.37", "Ge -8.09 5.67 10.39", "Ge -4.16 4.96 10.42", "Ge 6.34 6.45 10.47", "Ge -0.22 4.16 10.48", "Ge -1.52 8.00 10.50", "Ge 2.43 7.18 12.63", "Ge 3.69 3.39 12.82", "Ge -8.09 5.65 12.84", "Ge -4.18 4.99 12.90", "Ge 6.33 6.45 12.95", "Ge -0.21 4.15 12.96", "Ge -1.50 8.02 12.99", "Ge -6.34 4.08 13.60", "Ge 0.31 6.47 13.61", "Ge 4.08 5.66 13.62", "Ge 1.54 2.57 13.72", "Ge -2.47 3.45 13.72", "Ge -3.73 7.29 13.75", "Ge -1.04 10.33 13.80", "Ge 1.20 6.71 15.85", "Ge 2.58 8.78 15.96", "Ge 3.43 5.59 16.01", "Ge -2.75 3.43 16.18", "Ge 1.50 2.31 16.19", "Ge -3.82 7.59 16.22", "Ge -0.83 10.63 16.28", "Ge 4.45 7.58 17.01", "Ge -7.71 5.29 17.05", "Ge -0.81 2.36 17.10", "Ge 3.40 3.42 17.12", "Ge -2.82 5.61 17.25", "Ge -1.96 8.80 17.30", "Ge -0.59 6.73 17.46", "Ge 4.38 7.30 19.48", "Ge -7.51 4.99 19.53", "Ge -0.85 2.63 19.57", "Ge 3.13 3.43 19.58", "Ge -3.46 5.66 19.63", "Ge -2.22 9.44 19.66", "Ge 0.33 6.48 19.70", "Ge 2.62 5.74 20.29", "Ge -5.30 4.22 20.35", "Ge 6.55 6.46 20.35", "Ge 1.34 1.93 20.42", "Ge -3.94 7.93 20.48", "Ge -0.01 8.77 20.50", "Ge -1.33 4.88 20.53", "Ge 2.62 5.73 22.79", "Ge -5.28 4.21 22.82", "Ge 6.55 6.46 22.83", "Ge 1.32 1.92 22.89", "Ge -3.97 7.96 22.91", "Ge 0.00 8.75 22.93", "Ge -1.33 4.90 22.95", "Ge 4.80 4.95 23.65", "Ge 2.21 7.99 23.69", "Ge 0.89 4.20 23.69", "Ge -0.45 11.03 23.69", "Ge -3.12 3.41 23.70", "Ge -1.77 7.21 23.70", "Ge -5.71 6.45 23.74", "Ge 4.80 4.96 26.11", "Ge 0.87 4.20 26.14", "Ge 2.22 8.00 26.15", "Ge -0.45 11.00 26.15", "Ge -1.79 7.21 26.15", "Ge -3.11 3.42 26.16", "Ge -5.70 6.46 26.19", "Ge 0.43 6.51 26.90", "Ge -0.90 2.66 26.91", "Ge 3.06 3.45 26.93", "Ge -2.22 9.49 26.96", "Ge -7.45 4.95 27.02", "Ge 4.38 7.20 27.02", "Ge -3.52 5.68 27.06", "Ge 0.42 6.53 29.32", "Ge -0.89 2.64 29.35", "Ge 3.04 3.48 29.37", "Ge -2.24 9.48 29.42", "Ge -7.45 4.95 29.50", "Ge 4.40 7.19 29.50", "Ge -3.52 5.67 29.56", "Ge -1.23 4.93 30.15", "Ge 1.32 1.97 30.19", "Ge 2.56 5.75 30.22", "Ge -4.03 7.98 30.27", "Ge -0.05 8.78 30.27", "Ge 6.61 6.41 30.32", "Ge -5.28 4.11 30.36", "Ge -0.31 4.68 32.39", "Ge 1.06 2.61 32.55", "Ge 1.92 5.79 32.60", "Ge -4.31 7.99 32.73", "Ge -0.09 9.05 32.75", "Ge 6.81 6.12 32.79", "Ge -5.35 3.83 32.83"]}, "run_times": ["search for the boundary's low forms, on Tersoff's potential for silicon (in LAMMPS) and the learned potential PET-MAD, 2 runs: 1,461 to 1,922 s each on 16 vCPUs (AMD EPYC).", "search for the boundary's low forms, on Kumagai's potential for silicon (in LAMMPS) and the learned potential PET-MAD, 2 runs: 1,443 to 1,933 s each on 16 vCPUs (AMD EPYC, Intel Xeon).", "r²SCAN relaxation of the bulk, in our DFT code (2 atoms): 6 s on 16 vCPUs (AMD EPYC).", "r²SCAN relaxation of one form of the boundary, with single points of it and of the perfect crystal, in our DFT code, 3 runs (140 to 154 atoms): 187 to 269 s each on 16 vCPUs (AMD EPYC, Intel Xeon).", "r²SCAN single points of the bicrystal and the perfect crystal, in our DFT code (140 atoms): 610 s on 16 vCPUs (Intel Xeon).", "search for the weakest cut, on the learned potential PET-MAD (140 atoms): 117 s on 16 vCPUs (Intel Xeon).", "r²SCAN relaxation and single point of the cleaved cell, in our DFT code, 2 runs (140 atoms): 1,431 to 2,004 s each on 16 vCPUs (AMD EPYC, Intel Xeon).", "HSE06 relaxation of the bulk, in our DFT code (2 atoms): 26 s on 16 vCPUs (AMD EPYC).", "HSE06 single points of the bicrystal and the perfect crystal, in our DFT code (140 atoms): 65 s on one H100.", "HSE06 single point of the cleaved cell, in our DFT code (140 atoms): 151 s on one H100.", "PBEsol relaxation of the bulk, in our DFT code (2 atoms): 5 s on 16 vCPUs (AMD EPYC).", "PBEsol single points of the bicrystal and the perfect crystal, in our DFT code (140 atoms): 15 s on one H100.", "PBEsol single point of the cleaved cell, in our DFT code (140 atoms): 47 s on one H100.", "r²SCAN single points of the bicrystal and the perfect crystal, in our DFT code, 2 runs (140 to 154 atoms): 20 to 23 s each on one H100.", "search for the perfect crystal's weakest flat cut, on the learned potential PET-MAD (10 atoms): 18 s on 8 vCPUs (AMD EPYC).", "r²SCAN relaxation and single point of the cleaved cell, in our DFT code (10 atoms): 312 s on 8 vCPUs (Intel Xeon)."]}